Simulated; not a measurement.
{"series": "Ordered monolayers: R = benzyl; bare monoclinic WO₃(001); 1.84 molecules per nm²", "what_changes": "the head", "about": "These values are gathered from the members' own records, and the series may have further members that aren't given here. A pair of members is compared in the methods that have both. The methods disagree on it if two put it in opposite orders, each by more than any stated margin, and it's otherwise too close to tell if one is within that margin. Signs are counted likewise. A percentage is null where the mean size is within the margin. Agreement between methods doesn't show that they're right.", "quantities": [{"quantity": "the energy of the equation, per molecule, in eV", "methods_and_checks": ["Plane-wave PAW DFT in VASP 6.6.1, at 0 K with no vibrations. rev-vdW-DF2 relaxed the structures, and r²SCAN+rVV10, optB88-vdW and BEEF-vdW are single points on those. These calculations missed our marks against measured monolayers, as their changes of work function are off by 69 to 87%, mostly too negative, and their energies are unchecked. A second, harder search of 55 random layers found a packing over 0.1 eV lower for 3 of them, by up to 0.3 eV (16%). It moved their changes of work function, which depend strongly on the packing, by about 0.14 eV (12%) on average, and by up to 1.6 eV."], "members": [{"member": "R–COOH → RCOO* + H*", "note": "Protons moved as it relaxed. In each cell the molecules have given none to the face, where by the equation they give 1. The values are of the relaxed structure.", "rev-vdW-DF2": -1.57, "r²SCAN+rVV10": -1.72, "optB88-vdW": -1.83, "BEEF-vdW": -1.08}, {"member": "R–PO(OH)₂ → RPO₃H* + H*", "note": "Protons moved as it relaxed. In each cell the molecules have given none to the face, where by the equation they give 1. The values are of the relaxed structure.", "rev-vdW-DF2": -2.25, "r²SCAN+rVV10": -2.41, "optB88-vdW": -2.54, "BEEF-vdW": -1.67}, {"member": "R–SH → RS* + H*", "note": "Protons moved as it relaxed. In each cell the molecules have given none to the face, where by the equation they give 1. The values are of the relaxed structure.", "rev-vdW-DF2": -1.17, "r²SCAN+rVV10": -1.26, "optB88-vdW": -1.43, "BEEF-vdW": -0.79}], "agreement": {"margin": 0.1, "all methods": {"on_each_member's_sign": {"agree": 3, "disagree": 0}, "on_each_pair's_order": {"agree": 3, "disagree": 0}}, "r²SCAN+rVV10 against rev-vdW-DF2": {"on_each_member's_sign": {"agree": 3, "disagree": 0}, "on_each_pair's_order": {"agree": 3, "disagree": 0}, "mean_difference": -0.133, "mean_absolute_difference_as_percent_of_the_mean_size": 8.0, "mean_absolute_difference_in_changes_between_members_as_percent_of_their_mean_size": 6.5}, "optB88-vdW against rev-vdW-DF2": {"on_each_member's_sign": {"agree": 3, "disagree": 0}, "on_each_pair's_order": {"agree": 3, "disagree": 0}, "mean_difference": -0.27, "mean_absolute_difference_as_percent_of_the_mean_size": 16.2, "mean_absolute_difference_in_changes_between_members_as_percent_of_their_mean_size": 2.8}, "BEEF-vdW against rev-vdW-DF2": {"on_each_member's_sign": {"agree": 3, "disagree": 0}, "on_each_pair's_order": {"agree": 3, "disagree": 0}, "mean_difference": 0.483, "mean_absolute_difference_as_percent_of_the_mean_size": 29.1, "mean_absolute_difference_in_changes_between_members_as_percent_of_their_mean_size": 18.5}}}, {"quantity": "the change of work function, in eV", "methods_and_checks": ["Plane-wave PAW DFT in VASP 6.6.1, at 0 K with no vibrations. rev-vdW-DF2 relaxed the structures, and r²SCAN+rVV10, optB88-vdW and BEEF-vdW are single points on those. These calculations missed our marks against measured monolayers, as their changes of work function are off by 69 to 87%, mostly too negative, and their energies are unchecked. A second, harder search of 55 random layers found a packing over 0.1 eV lower for 3 of them, by up to 0.3 eV (16%). It moved their changes of work function, which depend strongly on the packing, by about 0.14 eV (12%) on average, and by up to 1.6 eV."], "members": [{"member": "R–COOH → RCOO* + H*", "note": "Protons moved as it relaxed. In each cell the molecules have given none to the face, where by the equation they give 1. The values are of the relaxed structure.", "rev-vdW-DF2": -1.28, "r²SCAN+rVV10": -1.29, "optB88-vdW": -1.28, "BEEF-vdW": -1.27}, {"member": "R–PO(OH)₂ → RPO₃H* + H*", "note": "Protons moved as it relaxed. In each cell the molecules have given none to the face, where by the equation they give 1. The values are of the relaxed structure.", "rev-vdW-DF2": -1.34, "r²SCAN+rVV10": -1.34, "optB88-vdW": -1.34, "BEEF-vdW": -1.33}, {"member": "R–SH → RS* + H*", "note": "Protons moved as it relaxed. In each cell the molecules have given none to the face, where by the equation they give 1. The values are of the relaxed structure.", "rev-vdW-DF2": -1.27, "r²SCAN+rVV10": -1.28, "optB88-vdW": -1.27, "BEEF-vdW": -1.25}], "agreement": {"margin": 0.3, "all methods": {"on_each_member's_sign": {"agree": 3, "disagree": 0}, "on_each_pair's_order": {"agree": 0, "disagree": 0, "too_close_to_tell": 3}}, "r²SCAN+rVV10 against rev-vdW-DF2": {"on_each_member's_sign": {"agree": 3, "disagree": 0}, "on_each_pair's_order": {"agree": 0, "disagree": 0, "too_close_to_tell": 3}, "mean_difference": -0.00667, "mean_absolute_difference_as_percent_of_the_mean_size": 0.5, "mean_absolute_difference_in_changes_between_members_as_percent_of_their_mean_size": null}, "optB88-vdW against rev-vdW-DF2": {"on_each_member's_sign": {"agree": 3, "disagree": 0}, "on_each_pair's_order": {"agree": 0, "disagree": 0, "too_close_to_tell": 3}, "mean_difference": 0.0, "mean_absolute_difference_as_percent_of_the_mean_size": 0.0, "mean_absolute_difference_in_changes_between_members_as_percent_of_their_mean_size": null}, "BEEF-vdW against rev-vdW-DF2": {"on_each_member's_sign": {"agree": 3, "disagree": 0}, "on_each_pair's_order": {"agree": 0, "disagree": 0, "too_close_to_tell": 3}, "mean_difference": 0.0133, "mean_absolute_difference_as_percent_of_the_mean_size": 1.0, "mean_absolute_difference_in_changes_between_members_as_percent_of_their_mean_size": null}}}]}